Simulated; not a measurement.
{"formula": "FrCuS", "space_group": "Cmcm", "property": "band gap", "method": {"name": "HSE06, without phonons or spin–orbit coupling, but for the values that name the coupling", "program": "dft", "known_error": "In our tests on 80 compounds of Cu or Ag, HSE06 missed the measured gap by 0.35 eV on average, and was usually too narrow."}, "notes": ["The change that spin–orbit coupling makes to the gap is from HSE06 made self-consistent with it.", "The remaining notes are on the crystal's structure and ground state.", "Nearly all the compounds of Fr from which the hull is built are copies of like elements' compounds, so a missing competing phase is likelier than usual."], "structure": {"cell": {"a": 5.359, "b": 14.984, "c": 5.078}, "sites": [["Fr", "4c", 0, 0.3522, 0.25], ["Cu", "4a", 0, 0, 0], ["S", "4c", 0, 0.1152, 0.25]], "relaxed_in": "r²SCAN+rVV10", "starting_structure": "a guess, made by putting other elements into another crystal's structure, with its cell estimated from like compounds, by learned potentials and a fit to DFT's volumes"}, "values": {"band_gap_eV": 2.6, "gap_type": "direct", "valence_top_at": "Γ", "conduction_bottom_at": "Γ", "least_direct_gap_eV": 2.6, "band_gap_with_spin_orbit_eV": 2.57, "least_direct_gap_with_spin_orbit_eV": 2.57}, "ground_state": {"method": "r²SCAN+rVV10", "program": "dft", "energy_above_hull_meV_per_atom": 0, "band_gap_eV": 1.67, "band_gap_with_spin_orbit_eV": 1.66, "magnetic_order": "none"}, "run_times": {"this_property": ["HSE06 single point with band energies (6 atoms, 75 k-points, bands at 2 k-points): 37 s on 16 vCPUs (Intel Xeon).", "HSE06 single point (6 atoms, 24 k-points): 14 s on 16 vCPUs (Intel Xeon).", "HSE06+SOC single point (6 atoms, 24 k-points): 39 min on 16 vCPUs (Intel Xeon).", "Together these used 11 vCPU-hours."]}}